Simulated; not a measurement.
{"material": "P4/mbm Nb₃B₂(110) on P-4m2 InGaSb₂(100) [zincblende (110)]", "family": "metals on semiconductors and insulators", "design": {"substrate": "InGaSb2", "film": "Nb3B2", "fit": 1}, "method": "One abrupt interface between two stoichiometric slabs in vacuum, at 0 K, with the film strained to the substrate. Indices are on the axes of each space group's standard setting. Each crystal was relaxed beforehand in r²SCAN+rVV10 in VASP. The learned potential PET-MAD ranked its faces and endings, and with D3 chose the arrangement, and but for magnetic metals and some other magnets set the film's thinning and inner displacements and each slab's far face, which DFT holds as they are. r²SCAN+rVV10 in our DFT code (PAW, 480 eV, dipole correction) relaxed up to 6 Å on each side of the interface, and the same atoms of each slab alone, for up to three pairs of endings. The values are those of the pair with the highest work of separation less the cost of its two cuts, which is the potential's less what the bare slabs gain in DFT. Band edges are those of the unstrained bulk crystals in HSE06, plus any spin–orbit shift from r²SCAN in VASP, lined up by the atoms' potentials in each slab's middle, and followed to the interface along any field there.", "check_against_measurements": {"summary": "The barriers were compared with published measurements on 249 pairs, whatever face was measured and with a pair's two barriers related by its measured gap, and were 0.45 eV off for electrons and 0.53 for holes (root mean square), with the largest misses on wide gaps. Their differences between two substrates under one metal beat predicting none, though for electrons only narrowly without the gaps of over 5 eV, but those between two metals on one substrate didn't: they were 0.44 eV off against 0.38, though 70% of those measured at 0.2 eV or more had the right sign. The works were compared with those of 62 pairs, mostly from liquid drops on ceramics or glass and then raised by 28% (the median by which the solid metals' calculated surface energies exceed their liquids' measured surface tensions), and were 0.76 J/m² too high on average, most of all on nitrides, SiC and diamond, and their differences were worse than predicting none (1.04 against 0.54 J/m²). The dipole is unchecked. Where two metals' barriers were calculated to differ by 0.65 eV or more, the measured difference was typically a third of that, so a ranking of metals is the calculation's, and may not hold in real contacts. The 25 electron barriers that were calculated at 0.6 eV or less, with 1.5 eV or more for holes, were 0.5 eV too low on average. About a fifth of the library was added after this comparison: most of its magnets, ordered alloys and semimetals, every crystal of over 24 atoms, and those with Pr, Nd or a noble gas. Eleven electron barriers with those metals, seven of them Cr's, were then 0.77 eV off, or 0.43 without Cr on BN, which was 2.2 eV too low. Three more were stopped unfinished.", "properties": {"electron barrier": {"bar": "missed, with an error in a change of substrate of 0.63 eV, against a bar of 0.40 and 1.31 for predicting no change", "least_change_taken_as_resolved": "0.65 eV"}, "hole barrier": {"bar": "missed, with an error in a change of substrate of 0.80 eV, against a bar of 0.40 and 1.71 for predicting no change", "least_change_taken_as_resolved": "0.8 eV"}}, "failed": {"a barrier's change between two metals on one substrate": "an error of 0.44 eV, against a bar of 0.40 and 0.38 for predicting no change", "work of separation": "an error in a change of 1.04 J/m², against a bar of 0.45 and 0.54 for predicting no change"}}, "known_limit": "Against measurements of liquid metals on crystals with a gap, this method's works of separation did worse than predicting no change. They are those of ideal, clean faces, and can be many times the measured ones, above all on diamond, SiC and nitrides.", "warnings": ["Under this face, InGaSb₂'s ordered cell has planes with unlike shares of In and Ga, where a random alloy's are alike. So its bare levels and the values belong to this ordering and ending, and needn't be the alloy's.", "InGaSb₂ is a small ordered cell, which stands for a crystal whose mixed atoms are usually disordered. Its gap and band edges may differ from a random one's by a few tenths of an eV.", "Nothing tests how far the two crystals would react in time, or whether this interface could be grown. Other faces, endings or oxygen contents can give very different values."], "caution": "Some of these results are doubtful; see the notes after them.", "substrate": {"formula": "InGaSb2", "space_group": "P-4m2", "lattice_lengths_A": [4.445, 4.445, 6.388], "face": "(100)", "cells_in_the_ending": 1, "outer_planes_before_relaxing": "GaSb, InSb at 2.2 Å", "on_the_relaxed_bare_face": "each element's outermost atom lies at a depth of 0.0 Å for Sb, 0.9 Å for Ga and 2.4 Å for In", "hse06_gap_eV": 0.11, "r2scan_rvv10_gap_without_spin_orbit_coupling_eV": 0.06, "spin_orbit_coupling_included": true, "bare_ionisation_energy_eV": 4.59, "bare_electron_affinity_eV": 4.47}, "film": {"formula": "Nb3B2", "space_group": "P4/mbm", "lattice_lengths_A": [6.195, 6.195, 3.289], "face": "(110)", "cells_in_the_ending": 1, "outer_planes_before_relaxing": "Nb, Nb₂ at 0.6 Å, Nb at 1.3 Å, B at 1.9 Å", "on_the_relaxed_bare_face": "each element's outermost atom lies at a depth of 0.0 Å for Nb and 1.7 Å for B", "note": "The lattice lengths are the unstrained crystal's, and the bare levels the strained film's.", "bare_work_function_eV": 4.79}, "fit": "2 cells of Nb₃B₂(110) on 2 of InGaSb₂(100), with [001] along [001], in 56.8 Å² and 100 atoms; the film is strained by +1.5% and −2.9% in the plane and +0.7% along its normal", "values": {"electron_barrier_eV": -0.19, "hole_barrier_eV": 0.3, "work_of_separation_J_per_m2": 2.45, "shortest_distance_across_A": 2.63, "interface_dipole_eV": 0.5}, "standard_errors": {"work_of_separation_J_per_m2": 0.02, "electron_barrier_eV": 0.21, "hole_barrier_eV": 0.21, "interface_dipole_eV": 0.6, "shortest_distance_across_A": 0.22}, "definitions": {"electron_barrier_eV": "The substrate's conduction edge less the Fermi level.", "hole_barrier_eV": "The Fermi level less the substrate's valence edge.", "work_of_separation_J_per_m2": "The energy to part the interface into two relaxed slabs, with the film still strained.", "shortest_distance_across_A": "The shortest distance between an atom of the substrate and one of the film.", "interface_dipole_eV": "How far joining raises the film's levels against the substrate's, from where a common vacuum level puts them.", "standard_errors": "Rough allowances for tied endings, a field in a slab, charge in r²SCAN's bands or a semimetal's gap on the k-mesh. They aren't statistical, and leave out the method's own error."}, "search": ["the learned potential PET-MAD, with D3's dispersion, relaxed 48 placings of 6 pairs of endings, and has a work of separation of 2.50 J/m² for this one", "InGaSb₂ ends, before relaxing and in one cell of its face, in GaSb, InSb at 2.2 Å", "Nb₃B₂ ends, before relaxing and in one cell of its face, in Nb, Nb₂ at 0.6 Å, Nb at 1.3 Å, B at 1.9 Å", "InGaSb₂'s indices are on its ordered cell's axes, and its (100) is the (110) face of its parent zincblende"], "other_endings": ["in the same DFT with Nb₃B₂ ending in Nb, Nb at 0.6 Å, B at 1.3 Å, Nb₂B₂ at 2.2 Å (the cut goes through a plane of Nb₂, and leaves it partly filled, with Nb), which ranks 0.02 J/m² behind: electron barrier −0.08 eV, hole barrier 0.19 eV, dipole −0.62 eV and work of separation 2.48 J/m², with a bare work function of 3.77 eV for Nb₃B₂ and B–Ga nearest across (its joined cell's furthest atom, of Sb, moved 2.43 Å; less sure, for charge in r²SCAN's own bands, a negative barrier, a rearranged joined cell and the start of a reaction or of mixing)", "in the same DFT with InGaSb₂ ending in InSb, GaSb at 2.2 Å, which ranks 0.03 J/m² behind: electron barrier −0.18 eV, hole barrier 0.29 eV, dipole +0.64 eV and work of separation 2.41 J/m², with a bare ionisation energy of 4.44 eV for InGaSb₂ and Nb–In nearest across (its joined cell's furthest atom, of In, moved 1.02 Å; less sure, for charge in r²SCAN's own bands and a negative barrier)", "another pair of endings ties with the first, in this ranking or in the potential's alone, so its values could have come first"], "bonding": "shortest distance across 2.63 Å (Nb–Ga, the film's atom first); contacts within 1.17 times their covalent radii and 0.7 Å of both atoms' shortest: Nb–Ga 12.3 per nm² at 2.63–3.32 Å, Nb–Sb 10.6 per nm² at 2.81–3.04 Å", "structure": {"cell_A": [[0.0, 6.388, 0.0], [-8.889, 0.0, 0.0], [0.0, 0.0, 48.0]], "symbols": "In Sb Ga Sb In Sb Ga Sb In Sb Ga Sb In Sb Ga Sb In Sb Ga Sb In Sb Ga Sb In Sb Ga Sb In Sb Ga Sb In Sb Ga Sb In Sb Ga Sb B Nb Nb B B B Nb Nb Nb Nb B Nb Nb B B B Nb Nb Nb Nb B Nb Nb B B B Nb Nb Nb Nb B Nb Nb B B B Nb Nb Nb Nb B Nb Nb B B B Nb Nb Nb Nb B Nb Nb B B B Nb Nb Nb Nb", "substrate_atoms": 40, "positions_from_the_learned_potential_A": [[-4.45, 5.94, 7.64], [-2.23, 4.46, 6.89], [-2.22, 3.25, 9.27], [-4.44, 1.75, 9.33], [-4.44, 0.0, 11.55], [-2.22, 4.68, 11.55], [-2.22, 3.19, 13.77], [-4.44, 1.71, 13.77], [-4.44, 0.0, 15.99], [-2.22, 4.68, 15.99], [-2.22, 3.19, 18.22], [-4.44, 1.71, 18.22], [-4.44, 0.0, 20.44], [-2.22, 4.68, 20.44], [-2.24, 3.16, 22.65], [-4.47, 1.72, 22.65], [-4.34, 6.32, 24.79], [-2.24, 4.51, 24.98], [-2.26, 3.97, 27.67], [-4.22, 1.56, 27.12], [-0.01, 5.94, 7.64], [-6.67, 4.46, 6.89], [-6.66, 3.25, 9.27], [-8.89, 1.75, 9.33], [0.0, 0.0, 11.55], [-6.67, 4.68, 11.55], [-6.67, 3.19, 13.77], [0.0, 1.71, 13.77], [0.0, 0.0, 15.99], [-6.67, 4.68, 15.99], [-6.67, 3.19, 18.22], [0.0, 1.71, 18.22], [0.0, 0.0, 20.44], [-6.67, 4.68, 20.44], [-6.68, 3.22, 22.65], [-8.89, 1.72, 22.65], [-0.14, 6.32, 24.79], [-6.68, 4.74, 24.84], [-6.68, 3.12, 26.87], [-0.28, 1.57, 27.11], [-6.71, 3.18, 41.11], [-5.18, 4.78, 40.49], [-8.24, 4.78, 40.48], [-3.16, 3.18, 40.28], [-1.37, 3.18, 40.28], [-6.71, 3.18, 39.41], [-2.27, 4.77, 38.87], [-0.03, 3.18, 38.25], [-4.51, 3.18, 38.25], [-6.71, 4.77, 37.61], [-2.27, 3.18, 36.95], [-0.68, 4.77, 36.04], [-3.86, 4.77, 36.04], [-7.64, 3.17, 36.04], [-5.78, 3.19, 36.04], [-2.27, 3.18, 35.11], [-6.71, 4.77, 34.46], [-4.49, 3.18, 33.85], [-0.05, 3.18, 33.85], [-2.27, 4.77, 33.22], [-6.71, 3.17, 32.58], [-5.12, 4.77, 31.67], [-8.3, 4.77, 31.67], [-3.21, 3.16, 31.62], [-1.33, 3.16, 31.63], [-6.71, 3.17, 30.75], [-2.27, 4.75, 30.18], [-0.02, 3.22, 29.34], [-4.51, 3.22, 29.34], [-6.72, 4.81, 29.05], [-6.71, 6.37, 41.11], [-5.18, 1.58, 40.49], [-8.24, 1.58, 40.48], [-3.16, 6.37, 40.28], [-1.37, 6.37, 40.28], [-6.71, 6.37, 39.41], [-2.27, 1.58, 38.87], [-0.03, 6.37, 38.25], [-4.51, 6.37, 38.25], [-6.71, 1.58, 37.61], [-2.27, 6.37, 36.95], [-0.68, 1.58, 36.04], [-3.86, 1.58, 36.04], [-7.64, 6.37, 36.04], [-5.78, 6.38, 36.04], [-2.27, 6.37, 35.11], [-6.71, 1.58, 34.46], [-4.49, 6.37, 33.85], [-0.05, 6.37, 33.85], [-2.27, 1.58, 33.22], [-6.71, 6.38, 32.59], [-5.12, 1.58, 31.66], [-8.31, 1.58, 31.66], [-3.21, 6.38, 31.63], [-1.33, 6.38, 31.63], [-6.71, 6.39, 30.76], [-2.26, 1.58, 30.13], [-0.07, 6.31, 29.36], [-4.47, 6.3, 29.36], [-6.71, 1.55, 28.98]], "relaxed_positions_A": [[-4.45, 5.94, 7.64], [-2.23, 4.46, 6.89], [-2.22, 3.25, 9.27], [-4.44, 1.75, 9.33], [-4.44, 0.0, 11.55], [-2.22, 4.68, 11.55], [-2.22, 3.19, 13.77], [-4.44, 1.71, 13.77], [-4.44, 0.0, 15.99], [-2.22, 4.68, 15.99], [-2.22, 3.19, 18.22], [-4.44, 1.71, 18.22], [-4.44, 0.0, 20.44], [-2.22, 4.68, 20.44], [-2.23, 3.17, 22.67], [-4.46, 1.71, 22.66], [-4.35, 6.31, 24.8], [-2.24, 4.53, 25.0], [-2.26, 4.03, 27.68], [-4.31, 1.56, 27.11], [-0.01, 5.94, 7.64], [-6.67, 4.46, 6.89], [-6.66, 3.25, 9.27], [-8.89, 1.75, 9.33], [0.0, 0.0, 11.55], [-6.67, 4.68, 11.55], [-6.67, 3.19, 13.77], [0.0, 1.71, 13.77], [0.0, 0.0, 15.99], [-6.67, 4.68, 15.99], [-6.67, 3.19, 18.22], [0.0, 1.71, 18.22], [0.0, 0.0, 20.44], [-6.67, 4.68, 20.44], [-6.68, 3.21, 22.65], [-8.89, 1.71, 22.66], [-0.12, 6.31, 24.81], [-6.68, 4.74, 24.83], [-6.69, 3.12, 26.87], [-0.19, 1.56, 27.11], [-6.7, 3.19, 41.14], [-5.17, 4.78, 40.51], [-8.24, 4.78, 40.51], [-3.15, 3.18, 40.31], [-1.37, 3.19, 40.3], [-6.71, 3.18, 39.43], [-2.26, 4.78, 38.9], [-0.02, 3.18, 38.28], [-4.5, 3.18, 38.28], [-6.71, 4.78, 37.64], [-2.26, 3.18, 36.98], [-0.67, 4.78, 36.06], [-3.85, 4.78, 36.06], [-7.64, 3.18, 36.06], [-5.78, 3.19, 36.06], [-2.26, 3.18, 35.14], [-6.71, 4.78, 34.49], [-4.48, 3.18, 33.86], [-0.04, 3.18, 33.86], [-2.26, 4.78, 33.26], [-6.71, 3.18, 32.59], [-5.12, 4.77, 31.68], [-8.29, 4.78, 31.68], [-3.22, 3.16, 31.63], [-1.3, 3.16, 31.63], [-6.71, 3.19, 30.73], [-2.26, 4.77, 30.23], [-0.01, 3.24, 29.36], [-4.52, 3.24, 29.36], [-6.71, 4.84, 29.03], [-6.7, 6.38, 41.14], [-5.17, 1.59, 40.51], [-8.24, 1.59, 40.51], [-3.15, 6.38, 40.31], [-1.37, 6.38, 40.3], [-6.71, 6.38, 39.43], [-2.26, 1.59, 38.9], [-0.02, 6.38, 38.28], [-4.5, 6.38, 38.28], [-6.71, 1.59, 37.64], [-2.26, 6.38, 36.98], [-0.67, 1.59, 36.06], [-3.85, 1.58, 36.06], [-7.64, 6.37, 36.06], [-5.78, 6.39, 36.06], [-2.26, 6.38, 35.14], [-6.71, 1.59, 34.49], [-4.48, 6.38, 33.86], [-0.04, 6.38, 33.86], [-2.26, 1.58, 33.24], [-6.71, 6.39, 32.6], [-5.11, 1.59, 31.65], [-8.3, 1.59, 31.65], [-3.21, 6.38, 31.65], [-1.31, 6.38, 31.65], [-6.71, 6.38, 30.76], [-2.26, 1.58, 30.14], [-0.05, 6.32, 29.39], [-4.47, 6.32, 29.4], [-6.7, 1.55, 28.98]], "largest_force_eV_per_A": 0.034}, "notes_on_the_results": {"warnings": ["r²SCAN inverts InGaSb₂'s bands, at least with spin–orbit coupling, so its shifts are those of its p and s levels at Γ, which were told apart once beforehand. Its edges are less sure for that.", "The Fermi level has reached r²SCAN's own conduction band, whose carriers hold it back, so the barriers are less sure. The edges are read just behind the relaxed atoms.", "A negative barrier's size isn't reliable, since the edges were corrected after the charge had settled, and the k-mesh misses the band's extremum. It means that there is little or no barrier, and that the other is about the gap."]}, "run_times": ["structure search with the learned potential PET-MAD and D3 (100 atoms): 169 s on 16 vCPUs (Intel Xeon).", "r²SCAN+rVV10 potentials and edges of a bulk crystal in our DFT code (4 atoms): 4 s on 16 vCPUs (AMD EPYC).", "HSE06 band edges of a bulk crystal in our DFT code (4 atoms): 6 s on 16 vCPUs (AMD EPYC).", "r²SCAN+rVV10 relaxation of a slab in our DFT code, 7 runs (40 to 100 atoms): 49 to 274 s each on 16 vCPUs (AMD EPYC, Intel Xeon).", "r²SCAN+rVV10 single point of a slab in our DFT code, 7 runs (40 to 100 atoms): 40 to 232 s each on 16 vCPUs (AMD EPYC, Intel Xeon)."]}